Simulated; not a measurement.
{"reaction": "AlH(CH3CH(CH3)O)(CH3) + H2 → AlH2(CH3CH(CH3)O) + CH4", "what": "Hydrogenolysis in the gas: one H of H2 takes the place of CH3 on Al, and that leaves with the other.", "abbreviations": {"CH3CH(CH3)O": "isopropoxide"}, "about": "One reaction of two uncharged molecules in the gas. The first is a precursor for atomic layer or chemical vapour deposition, a fragment of one or the product of its earlier exchanges, and the other a co-reactant, etchant, by-product or radical that it may meet. Such reactions run where doses overlap, and are only analogues of those on a surface. The reaction was listed by rule, so the same pair may react faster in another way, and its molecules may never have been made. Each is taken as a monomer, though some, such as BH3 and many of Al's, dimerise. Formulas show which atoms are joined, and no multiple bonds.", "method": {"program": "PySCF 2.15.1, in Gaussian basis sets with density fitting. Elements beyond Kr have scalar-relativistic core potentials, and lighter ones no relativity.", "search": "The learned potential OrbMol-v2 searched each molecule's shapes, conformers and spins. It sought the path from random guesses with the bonds half made, and by drawing the free molecules together, and followed each saddle down on both sides. Isomers of one complex are taken to interconvert freely.", "structures": "The lowest few forms of each molecule and the lowest path's saddles were relaxed in ωB97X-D3(BJ), in def2-TZVP with def2-SVP on C and H. So were that path's intermediates, and the reactants' complex and the deepest one where the potential binds them by over 34 kJ/mol, in one whole spin. That functional also gave the harmonic vibrations (by finite differences), the dipoles, the Mayer bond orders and the Hirshfeld charges, whose free atoms are spherical, spin-restricted Hartree–Fock ones.", "energies": "Single points on those structures in def2-TZVPD, with no counterpoise correction. ωB97M-V is the main method, and each molecule has the spin that is lowest in it. Open shells are unrestricted, and so is a singlet saddle, pair's complex or molecule with a partly filled d shell, where ωB97X-D3(BJ) finds that lower. Those states were tested for stability only in that functional, from which the others start. The d⁰ molecules of Cr, Ru and Os were tested too, unless a doubt says otherwise, but are taken as open shells only where all four functionals prefer that by 8 kJ/mol or more, since exact exchange favours it. Other singlet molecules are restricted and untested. r²SCAN has no exact exchange, and usually puts barriers too low. Spin–orbit coupling is left out, but for the levels of free O, OH and halogen atoms, which are from separate first-order PBE0 runs in our DFT code.", "CCSD(T)": "On restricted Hartree–Fock orbitals with a frozen core, in def2-TZVPP, plus MP2's change on going to def2-QZVPP. It isn't extrapolated to a complete basis. Transition metals' outer s and p shells, and the d shells of Ga to Br and In to I, are correlated in these valence bases with no counterpoise correction, which overbinds their saddles and complexes (by up to 26 kJ/mol, or 39%, in a few tests in MP2).", "thermal_terms": "Ideal gases at 1 bar, of rigid rotors with unscaled harmonic vibrations, each in one conformer. The entropy of modes under about 100 cm⁻¹ is damped by Grimme's formula. All the methods share these terms.", "rates": "Transition-state theory from the free reactants over each saddle, with Eckart's tunnelling. That is in series with their meeting, as hard spheres 5 Å across, and with the products' parting, by detailed balance with such a meeting (or for a single product, with its falling apart at kT/h). They're forward rates, in the limit of high pressure, with any complex in a steady state. An error of 10 kJ/mol changes one eightfold at 300 °C. The shared entropies' error can be tenfold too, and isn't in the spread."}, "known_errors": ["Against measurements on small molecules, ωB97M-V missed three of our five marks. Its reaction enthalpies are off by 7 kJ/mol on average (8%) in 27 cases with no transition metal, which passed, and by 20 (24%) in 14 with one, which missed. Its 16 rates of abstraction are off threefold on average, which passed. Its 12 other rates are off twentyfold, and their changes between like cases by 106%, which missed. The worst are its only two of transition metals: Ti(NMe2)4 with NH3 is ten million times too slow, for no known reason, and Fe(CO)4 with H2, which changes spin, 20,000 times too fast. Its 20 activation energies are off by 7 kJ/mol (42%), which missed. In that order CCSD(T), which lacks that Ti case, is off by 6%, 16%, elevenfold, eightfold and 21%. Four more cases have no calculated rate. Nearly all the rates are of silanes and germanes, and none is of Mo, W, Ru, Rh or Ir, nor of an exchange between centres, a silylation, an addition to an oxo or a transfer of O.", "In 47 random cases with a rate, most of them small, a separate search from other random starts gave one over ten times higher in 1 (2%), by 300,000 times, and over ten times lower in 2.", "DFT refines only the potential's lowest saddle for a stage, unless that fails. "], "molecules": {"AlH(CH3CH(CH3)O)(CH3)": {"spin": "singlet", "reacting_bonds": ["Al–C 1.94 Å, order 1.09"], "charges_e": ["Al +0.58"], "dipole_D": 0.26, "symmetry_number": 1}, "H2": {"spin": "singlet", "reacting_bonds": ["H–H 0.76 Å, order 1.00"], "dipole_D": 0.0, "symmetry_number": 2}, "AlH2(CH3CH(CH3)O)": {"spin": "singlet", "reacting_bonds": ["Al–H 1.58 Å, order 0.96"], "charges_e": ["Al +0.55"], "dipole_D": 1.07, "symmetry_number": 1}, "CH4": {"spin": "singlet", "reacting_bonds": ["H–C 1.10 Å, order 1.00"], "dipole_D": 0.0, "symmetry_number": 12}}, "reaction_enthalpy_at_298_K_kJ_mol": {"ωB97M-V": -9.9, "PW6B95-D3(BJ)": -11.7, "PBE0-D3(BJ)": -10.6, "r²SCAN-D4": -6.8, "CCSD(T)": -10.9, "range": "4.9 kJ/mol, 49% of their mean size", "signs": "agree"}, "of_which_zero_point_kJ_mol": 15.3, "reaction_entropy_at_298_K_J_mol_K": 14.9, "ωB97M-V_reaction_free_energy_at_1_bar_kJ_mol": {"100 °C": -16.0, "200 °C": -17.9, "300 °C": -19.5, "400 °C": -20.9}, "paths": [{"whole_spin": "singlet", "tries": 184, "path": "The lowest found. A lower one may exist.", "stages": [{"saddle_between": "the reactants' complex and the products' complex, by descents on the potential, whose saddle is like this one", "imaginary_mode_cm-1": "1453i", "enthalpy_over_the_free_reactants_at_298_K_kJ_mol": {"ωB97M-V": 134.4, "PW6B95-D3(BJ)": 128.9, "PBE0-D3(BJ)": 114.9, "r²SCAN-D4": 111.4, "CCSD(T)": 139.0, "range": "27.6 kJ/mol, 22% of their mean size", "signs": "agree"}, "of_which_zero_point_kJ_mol": 12.4, "entropy_at_298_K_J_mol_K": -112.8, "parting": ["Al–C 2.10 Å, order 0.67", "H–H 1.07 Å, order 0.38"], "forming": ["Al–H 1.75 Å, order 0.48", "H–C 1.48 Å, order 0.30"], "other_bonds_between_the_two": ["Al–H 1.66 Å, order 0.31"], "charge_on_the_first_reactants_atoms_e": 0.02, "structure_Å": "Al 0.00 0.00 0.00; C 1.52 -0.17 1.44; H 1.25 0.38 2.36; H 2.61 -0.15 1.32; H 1.26 -1.24 1.58; C -0.67 -3.29 -2.26; H 0.38 -3.53 -2.51; H -1.31 -3.62 -3.10; H -0.95 -3.84 -1.36; C -0.81 -1.79 -2.03; H -1.87 -1.57 -1.79; C -0.42 -0.98 -3.27; H 0.64 -1.16 -3.52; H -1.04 -1.25 -4.13; H -0.54 0.10 -3.08; O 0.00 -1.42 -0.93; H -1.29 0.73 0.54; H 1.11 1.21 -0.62; H 1.47 0.72 0.26"}]}], "rates": {"°C": [100, 200, 300, 400], "log10_rate_constant_cm3_per_molecule_and_s": {"ωB97M-V": [-30.3, -26.6, -24.0, -22.2], "PW6B95-D3(BJ)": [-29.6, -26.0, -23.5, -21.8], "PBE0-D3(BJ)": [-27.6, -24.4, -22.3, -20.7], "r²SCAN-D4": [-27.2, -24.0, -21.9, -20.4], "CCSD(T)": [-31.0, -27.1, -24.5, -22.6], "range": [3.8, 3.1, 2.6, 2.2]}, "ωB97M-V_log10_chance_per_collision": [-21.5, -17.8, -15.3, -13.5], "ωB97M-V_limited_at_300_°C_by": "a saddle", "ωB97M-V_tunnelling_factor_at_the_highest_saddle": [5.9, 2.6, 1.9, 1.6]}, "run_times": ["search over shapes, conformers and spins, with the learned potential OrbMol-v2, 4 runs (2 to 17 atoms): 9 to 61 s each on 4 vCPUs (AMD EPYC, Intel Xeon).", "ωB97X-D3(BJ) relaxations and vibrations, and single points in four functionals, in PySCF, 2 runs (14 to 17 atoms): 294 to 554 s each on 8 vCPUs (AMD EPYC).", "ωB97X-D3(BJ) relaxations and vibrations, and single points in four functionals, in PySCF, 2 runs (2 to 5 atoms): 8 to 15 s each on 4 vCPUs (AMD EPYC).", "search for a reaction's path, with the learned potential OrbMol-v2, 2 runs (19 atoms): 515 to 589 s each on 16 vCPUs (AMD EPYC).", "ωB97X-D3(BJ) saddle search and vibrations, and single points in four functionals, in PySCF (19 atoms): 607 s on 8 vCPUs (AMD EPYC).", "CCSD(T) in a triple-zeta basis, and MP2 in that and a quadruple-zeta one, in PySCF, 2 runs (17 to 19 atoms): 1,003 to 1,651 s each on 16 vCPUs (AMD EPYC).", "CCSD(T) in a triple-zeta basis, and MP2 in that and a quadruple-zeta one, in PySCF, 2 runs (2 to 5 atoms): 4 to 7 s each on 4 vCPUs (AMD EPYC).", "CCSD(T) in a triple-zeta basis, and MP2 in that and a quadruple-zeta one, in PySCF (14 atoms): 647 s on 8 vCPUs (Intel Xeon)."]}